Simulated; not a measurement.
{"material": "R-3m Ba₃P₂O₈(0001) on P6₃/mmc InGaO₃(0001)", "family": "junctions of semiconductors and insulators", "design": {"substrate": "InGaO3", "film": "Ba3P2O8", "fit": 1}, "method": "One abrupt interface between two stoichiometric slabs in vacuum, at 0 K, with the film strained to the substrate. Indices are on the axes of each space group's standard setting. Each crystal was relaxed beforehand in r²SCAN+rVV10 in VASP. The learned potential PET-MAD ranked its faces and endings, and with D3 chose the arrangement, and but for magnetic metals and some other magnets set the film's thinning and inner displacements and each slab's far face, which DFT holds as they are. r²SCAN+rVV10 in our DFT code (PAW, 480 eV, dipole correction) relaxed up to 6 Å on each side of the interface, and the same atoms of each slab alone, for up to three pairs of endings. The values are those of the pair with the highest work of separation less the cost of its two cuts, which is the potential's less what the bare slabs gain in DFT. Band edges are those of the unstrained bulk crystals in HSE06, plus any spin–orbit shift from r²SCAN in VASP, lined up by the atoms' potentials in each slab's middle, and followed to the interface along any field there.", "check_against_measurements": {"summary": "The valence offsets were compared with published measurements on 103 pairs, whatever face was measured, and the conduction offsets on 40, many of them derived from measured gaps. They were 0.91 and 0.93 eV off (root mean square). Half of the valence offsets were within 0.38 eV, but 19 missed by over 1 eV, and the worst by 3.9 eV. Sorted afterwards, those with a face that is said to be made neutral by a partly filled plane, or with a warning of a field, did no better than predicting no change, and those with a gap of over 6 eV were about 1.2 eV off. The work and the dipole are unchecked. About a fifth of the library was added after this comparison: most of its magnets, ordered alloys and semimetals, every crystal of over 24 atoms, and those with Pr, Nd or a noble gas.", "properties": {"valence offset": {"bar": "missed, with a mean error in a change of 0.92 eV, against a bar of 0.35 and 1.76 for predicting no change", "least_change_taken_as_resolved": "0.95 eV"}, "conduction offset": {"bar": "missed, with a mean error in a change of 0.70 eV, against a bar of 0.35 and 1.42 for predicting no change", "least_change_taken_as_resolved": "0.95 eV"}}}, "known_limit": "Our DFT code often warns that a k-mesh, which is shifted off Γ, lacks the crystal's symmetry. For 107 bulk crystals with that warning, the HSE06 gaps were within 0.1 eV of VASP's. Its effect on the slabs is untested.", "warnings": ["Nothing tests how far the two crystals would react in time, or whether this interface could be grown. Other faces, endings or oxygen contents can give very different values."], "caution": "Some of these results are doubtful; see the notes after them.", "substrate": {"formula": "InGaO3", "space_group": "P6_3/mmc", "lattice_lengths_A": [3.322, 3.322, 12.027], "face": "(0001)", "cells_in_the_ending": 2, "outer_planes_before_relaxing": "GaO, O₂ at 2.0 Å", "on_the_relaxed_bare_face": "each element's outermost atom lies at a depth of 0.0 Å for O, 0.7 Å for Ga and 3.5 Å for In", "hse06_gap_eV": 3.3, "r2scan_rvv10_gap_without_spin_orbit_coupling_eV": 2.19, "spin_orbit_coupling_included": true, "bare_ionisation_energy_eV": 8.01, "bare_electron_affinity_eV": 4.71}, "film": {"formula": "Ba3P2O8", "space_group": "R-3m", "lattice_lengths_A": [5.575, 5.575, 20.902], "face": "(0001)", "cells_in_the_ending": 1, "outer_planes_before_relaxing": "Ba, O₃ at 0.5 Å, P at 1.1 Å, BaO₂ at 2.6 Å", "on_the_relaxed_bare_face": "each element's outermost atom lies at a depth of 0.0 Å for Ba, 0.4 Å for O and 0.9 Å for P", "note": "The lattice lengths are the unstrained crystal's, and the bare levels the strained film's.", "hse06_gap_eV": 7.06, "r2scan_rvv10_gap_without_spin_orbit_coupling_eV": 5.98, "spin_orbit_coupling_included": true, "bare_ionisation_energy_eV": 5.44, "bare_electron_affinity_eV": -1.61}, "fit": "2 cells of Ba₃P₂O₈(0001) on 6 of InGaO₃(0001), with [1-210] along [01-10], in 57.3 Å² and 168 atoms; the film is strained by +3.2% and +3.2% in the plane and −1.8% along its normal", "values": {"valence_offset_eV": 2.82, "conduction_offset_eV": 6.58, "work_of_separation_J_per_m2": 0.25, "shortest_distance_across_A": 2.92, "interface_dipole_eV": 0.25, "alignment": "staggered (type II), with the lower conduction edge in InGaO₃ and the higher valence edge in Ba₃P₂O₈"}, "standard_errors": {"valence_offset_eV": 0.2, "conduction_offset_eV": 0.2, "interface_dipole_eV": 0.2}, "definitions": {"valence_offset_eV": "The film's valence edge less the substrate's.", "conduction_offset_eV": "The film's conduction edge less the substrate's.", "work_of_separation_J_per_m2": "The energy to part the interface into two relaxed slabs, with the film still strained.", "shortest_distance_across_A": "The shortest distance between an atom of the substrate and one of the film.", "interface_dipole_eV": "How far joining raises the film's levels against the substrate's, from where a common vacuum level puts them.", "standard_errors": "Rough allowances for tied endings, a field in a slab, charge in r²SCAN's bands or a semimetal's gap on the k-mesh. They aren't statistical, and leave out the method's own error."}, "search": ["the learned potential PET-MAD, with D3's dispersion, relaxed 32 placings, and has a work of separation of 0.50 J/m² for this one", "InGaO₃(0001) is made neutral by a partly filled outer plane, and ends, before relaxing and in 2 cells of its face, in GaO, O₂ at 2.0 Å", "Ba₃P₂O₈ ends, before relaxing and in one cell of its face, in Ba, O₃ at 0.5 Å, P at 1.1 Å, BaO₂ at 2.6 Å"], "other_endings": [], "bonding": "shortest distance across 2.92 Å (Ba–O, the film's atom first); contacts within 1.17 times their covalent radii and 0.7 Å of both atoms' shortest: Ba–O 5.2 per nm² at 2.92–3.07 Å, Ba–Ga 1.7 per nm² at 3.47 Å", "structure": {"cell_A": [[-4.982, -2.877, 0.0], [4.982, -8.63, 0.0], [0.0, 0.0, 53.76]], "symbols": "Ga O O O In In O O Ga O Ga O O O In In O O Ga O Ga O O O In In O O O Ga Ga O O O In In O O Ga O Ga O O O In In O O Ga O Ga O O O In In O O O Ga Ga O O O In In O O Ga O Ga O O O In In O O Ga O Ga O O O In In O O O Ga Ba O O O P O Ba O P O O O Ba Ba O O O P O Ba O P O O O Ba Ba O O O P O Ba O P O O O Ba Ba O O O P O Ba O P O O O Ba Ba O O O P O Ba O P O O O Ba Ba O O O P O Ba O P O O O Ba", "substrate_atoms": 90, "positions_from_the_learned_potential_A": [[0.37, -7.46, 7.59], [-0.4, -5.99, 6.89], [1.62, -4.82, 9.45], [0.04, -7.65, 9.37], [3.28, -5.78, 10.41], [0.03, -5.73, 10.56], [-0.01, -3.84, 11.57], [-1.65, -6.7, 11.49], [-0.0, -3.84, 13.49], [-1.66, -8.63, 13.49], [-1.66, -6.71, 13.49], [-0.0, -5.75, 13.49], [-0.0, -3.84, 15.44], [-1.66, -6.71, 15.44], [-1.66, -8.63, 16.49], [-0.0, -5.75, 16.49], [1.66, -4.79, 17.55], [-0.0, -7.67, 17.55], [1.66, -4.79, 19.5], [-1.66, -8.63, 19.5], [-0.0, -7.67, 19.5], [-0.0, -5.75, 19.5], [1.65, -4.85, 21.45], [0.06, -7.6, 21.55], [-1.66, -8.61, 22.34], [-0.05, -5.74, 22.55], [0.07, -3.93, 23.55], [-1.84, -6.66, 23.63], [3.11, -5.44, 25.92], [-2.71, -6.82, 25.31], [-1.29, -4.58, 7.59], [-2.06, -3.11, 6.89], [-0.04, -1.94, 9.45], [-1.62, -4.77, 9.37], [1.62, -2.9, 10.41], [-1.63, -2.86, 10.56], [3.31, -9.59, 11.57], [-3.31, -3.83, 11.49], [-1.66, -0.96, 13.49], [1.66, -2.88, 13.49], [-3.32, -3.84, 13.49], [-1.66, -2.88, 13.49], [-1.66, -0.96, 15.44], [-3.32, -3.84, 15.44], [1.66, -2.88, 16.49], [-1.66, -2.88, 16.49], [-0.0, -1.92, 17.55], [-1.66, -4.79, 17.55], [-0.0, -1.92, 19.5], [1.66, -2.88, 19.5], [-1.66, -4.79, 19.5], [-1.66, -2.88, 19.5], [-0.04, -1.94, 21.42], [-1.71, -4.79, 21.49], [1.58, -2.87, 22.41], [-1.64, -2.93, 22.65], [-1.33, -1.1, 23.72], [-3.48, -3.8, 23.61], [1.1, -2.65, 25.85], [0.27, -1.13, 25.06], [-2.95, -1.71, 7.59], [1.26, -8.86, 6.89], [3.28, -7.69, 9.45], [1.7, -10.52, 9.37], [4.94, -8.65, 10.41], [1.69, -8.61, 10.56], [1.65, -6.72, 11.57], [0.01, -9.58, 11.49], [1.66, -6.71, 13.49], [0.0, 0.0, 13.49], [-0.0, -9.59, 13.49], [1.66, -8.63, 13.49], [1.66, -6.71, 15.44], [-0.0, -9.59, 15.44], [0.0, 0.0, 16.49], [1.66, -8.63, 16.49], [3.32, -7.67, 17.55], [1.66, -10.55, 17.55], [3.32, -7.67, 19.5], [0.0, 0.0, 19.5], [1.66, -10.55, 19.5], [1.66, -8.63, 19.5], [3.28, -7.71, 21.43], [1.74, -10.5, 21.53], [0.0, -11.49, 22.32], [1.71, -8.68, 22.67], [2.07, -6.92, 23.76], [-0.11, -9.56, 23.53], [4.55, -8.25, 25.86], [3.59, -6.97, 24.97], [-3.71, -3.48, 46.87], [1.47, -3.48, 46.46], [-1.32, -5.09, 46.46], [-1.32, -7.62, 46.46], [-2.05, -6.36, 45.94], [-2.05, -6.36, 44.39], [-0.39, -3.48, 44.48], [-3.71, -3.48, 44.43], [-3.71, -3.48, 42.88], [-2.24, -3.48, 42.38], [0.53, -1.87, 42.38], [0.54, -5.09, 42.38], [-2.05, -6.35, 41.84], [-0.39, -3.48, 40.16], [-0.2, -6.36, 39.62], [2.01, -5.09, 39.62], [-2.97, -4.75, 39.62], [-3.71, -3.48, 39.11], [1.27, -6.35, 37.57], [-2.05, -6.36, 37.58], [-0.38, -3.48, 37.59], [-0.39, -3.48, 36.05], [1.08, -3.48, 35.54], [-1.13, -4.75, 35.54], [-1.12, -2.21, 35.54], [1.27, -6.35, 35.0], [-2.05, -6.35, 33.32], [-1.83, -3.47, 32.85], [0.36, -2.19, 32.83], [0.37, -4.74, 32.84], [-0.37, -3.47, 32.32], [-0.38, -3.48, 30.79], [1.23, -6.38, 30.66], [-1.94, -6.36, 30.83], [-2.03, -6.33, 29.28], [-0.6, -6.37, 28.69], [2.14, -4.68, 28.79], [-2.73, -5.04, 28.82], [-0.36, -3.43, 28.26], [1.27, -6.35, 46.87], [1.47, -9.24, 46.46], [3.66, -7.97, 46.46], [-1.32, -1.86, 46.46], [2.93, -9.23, 45.94], [2.93, -9.23, 44.39], [-0.39, -9.23, 44.48], [1.28, -6.36, 44.43], [1.27, -6.36, 42.88], [2.74, -6.35, 42.38], [0.53, -7.62, 42.38], [0.54, -10.84, 42.38], [2.93, -9.23, 41.84], [-0.39, -9.23, 40.16], [-0.2, -0.61, 39.62], [-2.97, -2.21, 39.62], [2.01, -7.62, 39.62], [1.27, -6.36, 39.11], [-3.71, -3.48, 37.57], [2.93, -9.23, 37.58], [-0.38, -9.23, 37.59], [-0.39, -9.23, 36.05], [1.08, -9.23, 35.54], [3.85, -7.62, 35.54], [-1.12, -7.96, 35.54], [-3.71, -3.48, 35.0], [2.93, -9.23, 33.32], [3.1, -6.37, 32.84], [0.32, -7.97, 32.82], [0.32, -10.51, 32.85], [-0.41, -9.25, 32.31], [-0.43, -9.28, 30.78], [-3.64, -3.41, 30.7], [2.76, -9.32, 30.82], [2.9, -9.26, 29.27], [-0.59, -0.64, 28.88], [-2.77, -1.87, 28.66], [2.23, -7.98, 28.75], [-0.43, -9.3, 28.22]], "relaxed_positions_A": [[0.37, -7.46, 7.59], [-0.4, -5.99, 6.89], [1.62, -4.82, 9.45], [0.04, -7.65, 9.37], [3.28, -5.78, 10.41], [0.03, -5.73, 10.56], [-0.01, -3.84, 11.57], [-1.65, -6.7, 11.49], [0.0, -3.84, 13.49], [-1.66, -8.63, 13.49], [-1.66, -6.71, 13.49], [0.0, -5.75, 13.49], [0.0, -3.84, 15.44], [-1.66, -6.71, 15.44], [-1.66, -8.63, 16.49], [0.0, -5.75, 16.49], [1.66, -4.79, 17.55], [0.0, -7.67, 17.55], [1.66, -4.79, 19.5], [-1.66, -8.63, 19.5], [0.0, -7.67, 19.5], [0.0, -5.75, 19.5], [1.64, -4.85, 21.45], [0.06, -7.61, 21.54], [-1.67, -8.61, 22.36], [-0.06, -5.75, 22.56], [0.04, -3.93, 23.53], [-1.83, -6.66, 23.64], [3.17, -5.44, 25.91], [-2.65, -6.82, 25.37], [-1.29, -4.58, 7.59], [-2.06, -3.11, 6.89], [-0.04, -1.94, 9.45], [-1.62, -4.77, 9.37], [1.62, -2.9, 10.41], [-1.63, -2.86, 10.56], [3.31, -9.59, 11.57], [-3.31, -3.83, 11.49], [-1.66, -0.96, 13.49], [1.66, -2.88, 13.49], [-3.32, -3.84, 13.49], [-1.66, -2.88, 13.49], [-1.66, -0.96, 15.44], [-3.32, -3.84, 15.44], [1.66, -2.88, 16.49], [-1.66, -2.88, 16.49], [0.0, -1.92, 17.55], [-1.66, -4.79, 17.55], [0.0, -1.92, 19.5], [1.66, -2.88, 19.5], [-1.66, -4.79, 19.5], [-1.66, -2.88, 19.5], [-0.04, -1.94, 21.41], [-1.71, -4.8, 21.47], [1.58, -2.88, 22.44], [-1.65, -2.93, 22.64], [-1.36, -1.1, 23.69], [-3.48, -3.8, 23.59], [1.13, -2.66, 25.81], [0.3, -1.14, 25.08], [-2.95, -1.71, 7.59], [1.26, -8.86, 6.89], [3.28, -7.69, 9.45], [1.7, -10.52, 9.37], [4.94, -8.65, 10.41], [1.69, -8.61, 10.56], [1.65, -6.72, 11.57], [0.01, -9.58, 11.49], [1.66, -6.71, 13.49], [0.0, 0.0, 13.49], [0.0, -9.59, 13.49], [1.66, -8.63, 13.49], [1.66, -6.71, 15.44], [0.0, -9.59, 15.44], [0.0, 0.0, 16.49], [1.66, -8.63, 16.49], [3.32, -7.67, 17.55], [1.66, -10.55, 17.55], [3.32, -7.67, 19.5], [0.0, 0.0, 19.5], [1.66, -10.55, 19.5], [1.66, -8.63, 19.5], [3.28, -7.7, 21.42], [1.72, -10.51, 21.51], [-0.01, -11.49, 22.32], [1.72, -8.69, 22.69], [2.08, -6.92, 23.78], [-0.11, -9.57, 23.52], [4.57, -8.28, 25.84], [3.61, -6.97, 24.99], [-3.7, -3.46, 46.9], [1.48, -3.47, 46.48], [-1.31, -5.08, 46.49], [-1.31, -7.6, 46.49], [-2.04, -6.34, 45.96], [-2.04, -6.34, 44.42], [-0.38, -3.46, 44.5], [-3.7, -3.47, 44.45], [-3.7, -3.47, 42.91], [-2.23, -3.46, 42.41], [0.54, -1.86, 42.41], [0.55, -5.07, 42.4], [-2.04, -6.34, 41.87], [-0.38, -3.47, 40.19], [-0.19, -6.35, 39.65], [2.02, -5.07, 39.65], [-2.96, -4.73, 39.65], [-3.7, -3.47, 39.13], [1.28, -6.34, 37.6], [-2.04, -6.34, 37.61], [-0.38, -3.47, 37.62], [-0.38, -3.47, 36.08], [1.09, -3.46, 35.57], [-1.12, -4.73, 35.57], [-1.11, -2.2, 35.56], [1.28, -6.34, 35.03], [-2.04, -6.34, 33.34], [-1.83, -3.46, 32.83], [0.37, -2.19, 32.8], [0.38, -4.73, 32.82], [-0.36, -3.46, 32.32], [-0.38, -3.48, 30.78], [1.25, -6.35, 30.68], [-1.94, -6.38, 30.77], [-2.02, -6.32, 29.22], [-0.59, -6.36, 28.63], [2.14, -4.64, 28.69], [-2.71, -5.01, 28.77], [-0.35, -3.41, 28.3], [1.28, -6.34, 46.9], [1.48, -9.22, 46.48], [3.67, -7.96, 46.49], [-1.31, -1.85, 46.49], [2.94, -9.22, 45.96], [2.94, -9.22, 44.42], [-0.38, -9.22, 44.5], [1.28, -6.34, 44.45], [1.28, -6.34, 42.91], [2.75, -6.34, 42.41], [0.54, -7.61, 42.41], [0.55, -10.83, 42.4], [2.94, -9.22, 41.87], [-0.38, -9.22, 40.19], [-0.19, -0.6, 39.65], [-2.96, -2.2, 39.65], [2.02, -7.61, 39.65], [1.28, -6.34, 39.13], [-3.7, -3.46, 37.6], [2.94, -9.22, 37.61], [-0.38, -9.22, 37.62], [-0.38, -9.22, 36.08], [1.09, -9.22, 35.57], [3.86, -7.61, 35.57], [-1.11, -7.95, 35.56], [-3.7, -3.46, 35.03], [2.94, -9.22, 33.34], [3.11, -6.35, 32.81], [0.33, -7.95, 32.79], [0.33, -10.5, 32.82], [-0.4, -9.23, 32.3], [-0.41, -9.26, 30.76], [-3.63, -3.39, 30.72], [2.8, -9.29, 30.79], [2.92, -9.24, 29.25], [-0.57, -0.63, 28.84], [-2.77, -1.85, 28.64], [2.25, -7.95, 28.71], [-0.38, -9.27, 28.26]], "largest_force_eV_per_A": 0.05}, "notes_on_the_results": {"warnings": ["The slab of InGaO₃ carries a field, by which its levels are put 0.29 eV lower at the interface than in its middle. The values are less sure for that.", "InGaO₃'s bare levels, and so the dipole, are those of its partly filled plane, and may be far from a real surface's. So may the line-up, where the crystals hardly bond.", "In r²SCAN's narrower gaps the two crystals' bands overlap, so charge that passes between them may make the offsets too small.", "The joined cell has rearranged, moving an atom of Ga in InGaO₃ by 1.5 Å, and another search could end elsewhere."]}, "run_times": ["structure search with the learned potential PET-MAD and D3 (168 atoms): 610 s on 16 vCPUs (AMD EPYC).", "r²SCAN+rVV10 potentials and edges of a bulk crystal in our DFT code, 2 runs (10 to 13 atoms): 5 to 6 s each on 16 vCPUs (AMD EPYC).", "HSE06 band edges of a bulk crystal in our DFT code, 2 runs (10 to 13 atoms): 8 to 21 s each on 16 vCPUs (AMD EPYC, Intel Xeon).", "r²SCAN+rVV10 relaxation of a slab in our DFT code, 3 runs (78 to 168 atoms): 91 to 819 s each on 16 vCPUs (Intel Xeon).", "r²SCAN+rVV10 single point of a slab in our DFT code, 3 runs (78 to 168 atoms): 36 to 277 s each on 16 vCPUs (AMD EPYC, Intel Xeon)."]}